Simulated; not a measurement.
{"material": "amorphous Ge₂₃Te₄₂.₄Se₃₄.₆", "family": "chalcogenide glasses", "design": {"Ge": 23, "As": 0, "Sb": 0, "Si": 0, "Ga": 0, "chalcogens": {"Te": 55, "Se": 45}}, "nominal_atomic_percent": {"Ge": 23, "Te": 42.35, "Se": 34.65}, "method": "One small cell of this glass, which a learned potential quenched from the melt. r²SCAN-D3 in the DFT code relaxed the atoms without spin, in a cell whose volume the potential had set, and HSE06 was run on the result. A gap lies between a cell's highest filled and lowest empty levels at Γ. The gap without tail states leaves about four orbitals per hundred atoms out of each band. The formation energy is from the elements' crystals, with no correction. The quench is many orders of magnitude faster than any real melt's, and the glass has no hydrogen or pores, so a deposited film may be denser or lighter. This composition may crystallise or unmix when it is really melted. In tests r²SCAN-D3 lowered the potential's resting cells by 20 to 75 meV/atom, so the potential's structures are approximate.", "check_against_measurements": "None of these values has been checked against measurements.", "atoms_in_the_cell": {"Ge": 19, "Se": 28, "Te": 34}, "shows_crystalline_order": false, "formation_energy_ev_per_atom": -0.059, "r2scan_gap_ev": 0.817, "r2scan_gap_without_tail_states_ev": 1.33, "hse06_gap_ev": 1.231, "hse06_gap_without_tail_states_ev": 1.764, "relaxation": {"converged": true, "steps": 15, "energy_change_ev": -2.228, "largest_force_left_ev_per_angstrom": 0.052}, "structure_from_the_learned_potential": {"cubic_cell_side_angstrom": 14.05, "positions_angstrom": {"Ge": [[1.746, 7.977, 8.62], [0.825, 12.53, 12.612], [10.279, 10.996, 6.971], [0.879, 5.919, 11.576], [0.685, 10.17, 1.329], [11.296, 5.511, 12.526], [0.632, 13.699, 2.532], [10.077, 5.802, 9.018], [2.309, 13.953, 9.969], [12.8, 12.387, 9.083], [6.972, 9.744, 1.791], [8.535, 13.626, 5.627], [7.062, 10.143, 5.387], [3.17, 4.881, 9.177], [6.719, 4.388, 9.664], [7.703, 12.37, 13.441], [4.08, 6.559, 10.692], [10.741, 5.397, 2.072], [13.331, 7.15, 2.807]], "Se": [[9.807, 13.244, 7.594], [4.863, 3.393, 8.485], [9.843, 4.487, 0.068], [10.862, 4.212, 10.587], [12.076, 10.154, 8.276], [13.397, 8.081, 4.994], [8.129, 5.075, 7.867], [13.509, 5.241, 13.377], [2.841, 6.643, 12.719], [8.292, 9.076, 3.651], [12.48, 10.535, 0.791], [1.413, 3.862, 10.435], [8.704, 10.401, 0.26], [11.291, 7.703, 1.708], [3.797, 8.665, 9.65], [11.846, 5.735, 7.412], [11.607, 12.097, 11.255], [2.223, 10.869, 13.728], [7.69, 2.592, 10.907], [3.935, 1.006, 3.81], [1.194, 7.841, 1.59], [7.875, 1.851, 5.778], [5.363, 12.34, 13.851], [2.377, 0.395, 12.293], [6.45, 12.472, 5.535], [14.003, 7.643, 10.193], [6.344, 6.145, 11.227], [8.314, 9.667, 7.354]], "Te": [[5.393, 11.658, 10.273], [5.472, 7.798, 0.87], [1.315, 11.402, 3.53], [13.617, 1.125, 4.41], [2.84, 5.047, 3.025], [10.044, 2.869, 4.896], [0.886, 13.651, 6.301], [9.602, 8.169, 9.984], [5.795, 3.325, 0.422], [8.815, 5.072, 3.803], [10.679, 0.386, 11.248], [13.054, 4.558, 3.002], [5.471, 11.821, 2.307], [4.715, 13.976, 8.976], [1.242, 11.522, 9.997], [13.138, 1.697, 11.534], [0.877, 1.433, 8.389], [8.933, 0.503, 0.192], [3.662, 11.049, 6.613], [13.05, 2.104, 0.219], [1.144, 9.962, 7.016], [12.82, 13.279, 0.661], [7.98, 12.369, 10.846], [9.843, 13.091, 3.44], [7.052, 1.428, 1.984], [4.797, 8.844, 5.419], [10.932, 8.062, 12.35], [11.023, 7.404, 5.705], [11.335, 11.087, 4.562], [5.428, 6.101, 3.038], [3.259, 3.182, 5.017], [2.707, 0.928, 1.558], [5.509, 1.929, 12.093], [2.112, 5.926, 7.07]]}}, "structure_relaxed_by_dft": {"cubic_cell_side_angstrom": 14.05, "positions_angstrom": {"Ge": [[1.872, 8.167, 8.684], [1.063, 12.547, 12.816], [10.154, 11.017, 7.103], [0.984, 5.994, 11.541], [0.807, 10.167, 1.47], [11.412, 5.579, 12.425], [0.749, 13.651, 2.643], [10.037, 6.076, 9.028], [2.123, 13.866, 9.886], [12.409, 12.459, 9.502], [7.013, 9.581, 1.714], [8.415, 13.547, 5.399], [7.005, 10.036, 5.345], [3.194, 5.027, 9.065], [6.749, 4.419, 9.614], [7.719, 12.151, 13.241], [4.133, 6.597, 10.706], [10.882, 5.302, 2.013], [13.423, 7.147, 2.848]], "Se": [[9.369, 13.216, 7.555], [4.921, 3.63, 8.304], [10.057, 4.431, 14.006], [10.989, 4.372, 10.418], [11.783, 10.227, 8.618], [13.657, 8.193, 4.961], [8.085, 5.33, 7.886], [13.609, 5.399, 13.309], [2.932, 6.578, 12.735], [8.38, 9.201, 3.642], [12.65, 10.543, 0.903], [1.404, 4.009, 10.269], [8.618, 10.058, 14.043], [11.344, 7.638, 1.774], [4.008, 8.695, 9.635], [11.852, 6.002, 7.494], [11.25, 12.373, 11.706], [2.32, 10.778, 13.793], [7.713, 2.534, 10.687], [3.853, 1.052, 3.832], [1.307, 7.851, 1.645], [7.681, 1.743, 5.596], [5.388, 11.991, 13.488], [2.535, 0.306, 12.229], [6.328, 12.352, 5.269], [0.116, 7.823, 10.275], [6.271, 5.941, 11.364], [8.316, 9.485, 7.267]], "Te": [[5.647, 11.708, 9.796], [6.276, 7.078, 1.005], [1.562, 11.43, 3.627], [13.403, 0.995, 4.342], [2.729, 5.014, 3.091], [9.889, 2.988, 5.317], [13.324, 13.51, 6.58], [9.178, 8.093, 10.382], [5.735, 3.202, 0.226], [8.912, 4.973, 3.694], [10.725, 0.828, 11.379], [13.201, 4.569, 3.061], [5.684, 11.851, 1.972], [4.45, 13.937, 8.733], [0.894, 11.519, 10.359], [13.272, 1.729, 11.575], [0.698, 1.328, 8.27], [8.703, 0.318, 0.291], [3.711, 11.058, 6.786], [13.675, 2.093, 0.248], [1.132, 10.268, 7.291], [13.14, 13.293, 0.548], [8.187, 12.279, 10.67], [9.898, 12.924, 3.356], [6.575, 1.077, 1.839], [4.737, 8.816, 5.358], [11.215, 8.146, 12.167], [11.279, 7.762, 5.71], [11.499, 11.224, 4.855], [5.492, 5.814, 3.28], [2.949, 3.186, 5.028], [2.505, 1.238, 1.638], [5.591, 1.856, 11.909], [2.163, 6.199, 7.01]]}}, "run_times": ["a learned potential's quench at 0.5 K/ps in LAMMPS, 4 melts to a run, 4 runs (399 to 401 atoms): 4,715 to 5,118 s each on 4 vCPUs (AMD EPYC).", "a learned potential's quench of 6 small cells in LAMMPS (78 atoms): 187 s on 4 vCPUs (AMD EPYC).", "r²SCAN-D3 relaxation, 6 runs (78 to 81 atoms): 184 to 963 s each on 16 vCPUs (Intel Xeon).", "r²SCAN-D3 single point, 6 runs (78 to 81 atoms): 12 to 25 s each on 16 vCPUs (AMD EPYC, Intel Xeon).", "HSE06 single point, 6 runs (78 to 81 atoms): 45 to 85 s each on 16 vCPUs (Intel Xeon)."]}